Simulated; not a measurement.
{"material": "amorphous La₅₁Si₄₁Mg₈ oxide", "family": "silicate, aluminate and oxynitride glasses", "design": {"Al": 0, "Mg": 8, "Sr": 0, "La": 51, "Y": 0, "Sc": 0, "Ta": 0, "Ti": 0, "nitrogen": 0}, "nominal_atomic_percent": {"La": 19.14, "Si": 15.38, "Mg": 3.0, "O": 62.48}, "method": "One small cell of this glass, which a learned potential quenched from the melt. r²SCAN in the DFT code relaxed the atoms without spin, in a cell whose volume the potential had set, and HSE06 was run on the result. A gap lies between a cell's highest filled and lowest empty levels at Γ, so tail and defect states count. The formation energy is from the elements' crystals and O₂ and N₂ molecules, with no correction. The quench is many orders of magnitude faster than any real melt's, and the glass has no hydrogen or pores, so a deposited film may be denser or lighter. This composition may crystallise or unmix when it is really melted.", "check_against_measurements": "None of these values has been checked against measurements.", "atoms_in_the_cell": {"La": 14, "Mg": 3, "O": 48, "Si": 12}, "shows_crystalline_order": false, "formation_energy_ev_per_atom": -3.355, "r2scan_gap_ev": 4.554, "hse06_gap_ev": 5.626, "relaxation": {"converged": true, "steps": 7, "energy_change_ev": -0.128, "largest_force_left_ev_per_angstrom": 0.027}, "structure_from_the_learned_potential": {"cubic_cell_side_angstrom": 10.372, "positions_angstrom": {"La": [[8.238, 10.159, 2.47], [6.726, 8.304, 9.399], [9.54, 2.292, 9.743], [3.003, 9.878, 8.992], [6.911, 2.659, 4.623], [7.087, 4.871, 8.324], [4.22, 9.219, 5.592], [1.768, 6.506, 5.515], [7.004, 6.669, 3.937], [2.254, 6.462, 1.253], [5.826, 2.355, 0.749], [9.773, 4.566, 3.322], [3.018, 2.789, 7.301], [0.749, 0.353, 5.493]], "Mg": [[2.909, 3.791, 3.308], [0.674, 5.388, 8.747], [1.937, 9.346, 2.936]], "O": [[4.493, 8.674, 0.094], [0.341, 0.331, 2.999], [0.744, 9.645, 9.068], [6.217, 4.851, 5.964], [0.223, 6.834, 7.361], [9.111, 6.562, 5.189], [7.516, 3.29, 9.933], [5.394, 0.735, 4.573], [1.748, 8.675, 4.855], [7.158, 1.631, 2.434], [6.608, 0.591, 9.587], [5.579, 2.242, 7.56], [7.905, 7.092, 7.613], [3.629, 8.208, 2.542], [6.827, 8.792, 5.24], [4.759, 0.165, 1.956], [3.588, 2.117, 9.712], [6.349, 8.42, 1.987], [4.465, 2.549, 2.878], [0.02, 5.861, 0.253], [9.414, 4.192, 8.004], [3.809, 5.301, 7.182], [5.168, 9.882, 7.774], [9.216, 3.407, 5.39], [2.558, 6.152, 9.298], [9.165, 8.23, 0.098], [3.328, 7.882, 7.482], [9.564, 0.246, 0.556], [5.276, 6.535, 8.853], [1.751, 1.695, 1.117], [4.508, 6.653, 5.021], [2.738, 0.547, 6.863], [2.97, 4.084, 1.2], [3.811, 3.996, 5.098], [9.257, 8.953, 6.352], [1.663, 5.541, 3.342], [9.844, 2.702, 1.782], [1.197, 4.279, 6.561], [2.969, 0.416, 3.854], [1.384, 3.464, 9.465], [7.419, 4.521, 3.403], [1.274, 2.694, 3.638], [7.495, 0.384, 7.112], [7.673, 6.237, 10.269], [8.518, 0.467, 4.748], [8.895, 6.705, 2.289], [1.185, 8.727, 1.144], [0.203, 1.968, 7.217]], "Si": [[2.44, 2.915, 0.211], [10.148, 3.468, 6.713], [4.365, 1.022, 3.347], [4.663, 5.207, 5.737], [9.026, 6.652, 0.671], [4.814, 8.899, 1.676], [0.696, 1.815, 2.401], [6.164, 0.799, 8.017], [0.06, 9.313, 0.102], [9.206, 7.29, 6.657], [7.925, 9.807, 5.846], [3.764, 6.544, 8.299]]}}, "structure_relaxed_by_dft": {"cubic_cell_side_angstrom": 10.372, "positions_angstrom": {"La": [[8.186, 10.135, 2.586], [6.717, 8.311, 9.417], [9.554, 2.197, 9.693], [2.97, 9.886, 9.017], [6.872, 2.701, 4.667], [7.124, 4.871, 8.325], [4.25, 9.226, 5.589], [1.75, 6.519, 5.516], [7.028, 6.664, 3.961], [2.261, 6.461, 1.255], [5.844, 2.348, 0.757], [9.779, 4.56, 3.281], [2.98, 2.8, 7.279], [0.733, 0.336, 5.486]], "Mg": [[2.914, 3.783, 3.293], [0.663, 5.363, 8.768], [1.937, 9.361, 2.895]], "O": [[4.48, 8.668, 0.099], [0.35, 0.342, 3.006], [0.672, 9.866, 9.101], [6.227, 4.877, 5.953], [0.233, 6.853, 7.416], [9.173, 6.562, 5.221], [7.542, 3.237, 9.886], [5.408, 0.718, 4.549], [1.727, 8.662, 4.815], [7.178, 1.641, 2.459], [6.519, 0.582, 9.616], [5.631, 2.223, 7.516], [7.898, 7.104, 7.598], [3.624, 8.208, 2.538], [6.877, 8.814, 5.237], [4.741, 0.177, 1.936], [3.593, 2.109, 9.686], [6.332, 8.438, 1.991], [4.471, 2.549, 2.881], [0.015, 5.809, 0.311], [9.414, 4.184, 8.005], [3.82, 5.3, 7.17], [5.156, 9.87, 7.763], [9.17, 3.444, 5.396], [2.558, 6.117, 9.289], [9.208, 8.174, 10.358], [3.303, 7.87, 7.488], [9.447, 0.187, 0.629], [5.266, 6.517, 8.871], [1.768, 1.668, 1.105], [4.518, 6.663, 4.999], [2.732, 0.547, 6.853], [2.979, 4.067, 1.181], [3.838, 4.01, 5.068], [9.304, 8.957, 6.363], [1.685, 5.544, 3.322], [9.874, 2.702, 1.759], [1.168, 4.317, 6.511], [2.981, 0.392, 3.858], [1.387, 3.433, 9.448], [7.401, 4.523, 3.379], [1.286, 2.705, 3.618], [7.517, 0.3, 7.228], [7.666, 6.212, 10.308], [8.528, 0.519, 4.846], [8.912, 6.77, 2.286], [1.192, 8.75, 1.08], [0.23, 2.001, 7.17]], "Si": [[2.447, 2.896, 0.194], [10.136, 3.492, 6.692], [4.367, 1.017, 3.34], [4.671, 5.224, 5.725], [9.036, 6.653, 0.669], [4.802, 8.907, 1.674], [0.713, 1.814, 2.391], [6.143, 0.782, 8.034], [0.014, 9.341, 0.097], [9.228, 7.294, 6.691], [7.954, 9.808, 5.91], [3.76, 6.535, 8.297]]}}, "run_times": ["a learned potential's quench at 7 K/ps in LAMMPS, 4 melts to a run, 4 runs (397 to 400 atoms): 2,312 to 2,720 s each on 4 vCPUs (Intel Xeon).", "a learned potential's quench of 6 small cells in LAMMPS (80 atoms): 213 s on 4 vCPUs (AMD EPYC).", "r²SCAN relaxation, 6 runs (77 to 83 atoms): 27 to 116 s each on 16 vCPUs (AMD EPYC).", "r²SCAN single point, 6 runs (77 to 83 atoms): 6 to 17 s each on 16 vCPUs (AMD EPYC).", "HSE06 single point, 6 runs (77 to 83 atoms): 14 to 26 s each on 16 vCPUs (AMD EPYC)."]}